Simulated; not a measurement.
{"formula": "SrMgGe2O6", "space_group": "C2/c", "property": "Bader charges", "method": {"name": "r²SCAN, with Bader's analysis of the density", "program": "our DFT code", "known_error": "In our tests on over 100 crystals, our DFT code's and VASP's mean charges of an element differed by 0.01 e in the median, and by about 0.3 e at most, in perchlorates, where our DFT code's match a calculation with all the electrons."}, "notes": ["Sites are numbered by element in the order of the structure's list, and are given only where an element's atoms differ by 0.05 e or more.", "A Bader charge is not an oxidation state: in a salt it's usually smaller, and in an alloy it also counts how the atoms share the space.", "Our own script averages the atoms' charges, and gives any maximum of the density on a bond between two like atoms of a non-metal or metalloid to those atoms.", "The remaining notes are on the crystal's structure and ground state.", "The gap in r²SCAN is typically 20 to 30% too narrow, by our tests."], "structure": {"cell": {"a": 10.225, "b": 9.265, "c": 5.49, "beta": 105.64}, "sites": [["Sr", "4e", 0, 0.1931, 0.25], ["Mg", "4e", 0, 0.5889, 0.25], ["Ge", "8f", 0.2191, 0.0969, 0.7906], ["O", "8f", 0.1065, 0.4176, 0.1294], ["O", "8f", 0.1426, 0.2599, 0.694], ["O", "8f", 0.1451, 0.0194, 0.0213]], "relaxed_in": "r²SCAN", "starting_structure": "a guess, made by putting other elements into another crystal's structure, and relaxing or resizing it with learned potentials"}, "values": {"mean_charges_e": {"Sr": 1.66, "Mg": 1.77, "Ge": 2.45, "O": -1.39}, "charges_of_unlike_sites_e": {"O1": -1.42, "O2": -1.39, "O3": -1.35}, "mean_basin_volumes_Å3": {"Sr": 16.1, "Mg": 4.7, "Ge": 7.8, "O": 14.8}}, "ground_state": {"method": "r²SCAN", "program": "our DFT code", "energy_above_hull_meV_per_atom": 0, "magnetic_order": "none"}, "run_times": {"this_property": ["Our DFT code, r²SCAN single point with Bader charges (20 atoms, 168 k-points): 13 s on 16 vCPUs (AMD EPYC)."]}}